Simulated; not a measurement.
{"material": "Fm-3m Co(110) on F-43m BN(110)", "family": "metals on semiconductors and insulators", "design": {"substrate": "BN F-43m", "film": "Co Fm-3m", "fit": 1}, "method": "One abrupt interface between two stoichiometric slabs in vacuum, at 0 K, with the film strained to the substrate. Indices are on the axes of each space group's standard setting. Each crystal was relaxed beforehand in r²SCAN+rVV10 in VASP. The learned potential PET-MAD ranked its faces and endings, and with D3 chose the arrangement, and but for magnetic metals and some other magnets set the film's thinning and inner displacements and each slab's far face, which DFT holds as they are. r²SCAN+rVV10 in our DFT code (PAW, 480 eV, dipole correction) relaxed up to 6 Å on each side of the interface, and the same atoms of each slab alone, for up to three pairs of endings. The values are those of the pair with the highest work of separation less the cost of its two cuts, which is the potential's less what the bare slabs gain in DFT. Band edges are those of the unstrained bulk crystals in HSE06, plus any spin–orbit shift from r²SCAN in VASP, lined up by the atoms' potentials in each slab's middle, and followed to the interface along any field there.", "check_against_measurements": {"summary": "The barriers were compared with published measurements on 249 pairs, whatever face was measured and with a pair's two barriers related by its measured gap, and were 0.45 eV off for electrons and 0.53 for holes (root mean square), with the largest misses on wide gaps. Their differences between two substrates under one metal beat predicting none, though for electrons only narrowly without the gaps of over 5 eV, but those between two metals on one substrate didn't: they were 0.44 eV off against 0.38, though 70% of those measured at 0.2 eV or more had the right sign. The works were compared with those of 62 pairs, mostly from liquid drops on ceramics or glass and then raised by 28% (the median by which the solid metals' calculated surface energies exceed their liquids' measured surface tensions), and were 0.76 J/m² too high on average, most of all on nitrides, SiC and diamond, and their differences were worse than predicting none (1.04 against 0.54 J/m²). The dipole is unchecked. Where two metals' barriers were calculated to differ by 0.65 eV or more, the measured difference was typically a third of that, so a ranking of metals is the calculation's, and may not hold in real contacts. The 25 electron barriers that were calculated at 0.6 eV or less, with 1.5 eV or more for holes, were 0.5 eV too low on average. About a fifth of the library was added after this comparison: most of its magnets, ordered alloys and semimetals, every crystal of over 24 atoms, and those with Pr, Nd or a noble gas. Eleven electron barriers with those metals, seven of them Cr's, were then 0.77 eV off, or 0.43 without Cr on BN, which was 2.2 eV too low. Three more were stopped unfinished.", "properties": {"electron barrier": {"bar": "missed, with an error in a change of substrate of 0.63 eV, against a bar of 0.40 and 1.31 for predicting no change", "least_change_taken_as_resolved": "0.65 eV"}, "hole barrier": {"bar": "missed, with an error in a change of substrate of 0.80 eV, against a bar of 0.40 and 1.71 for predicting no change", "least_change_taken_as_resolved": "0.8 eV"}}, "failed": {"a barrier's change between two metals on one substrate": "an error of 0.44 eV, against a bar of 0.40 and 0.38 for predicting no change", "work of separation": "an error in a change of 1.04 J/m², against a bar of 0.45 and 0.54 for predicting no change"}}, "known_limit": "Against measurements of liquid metals on crystals with a gap, this method's works of separation did worse than predicting no change. They are those of ideal, clean faces, and can be many times the measured ones, above all on diamond, SiC and nitrides. Our DFT code often warns that a k-mesh, which is shifted off Γ, lacks the crystal's symmetry. For 107 bulk crystals with that warning, the HSE06 gaps were within 0.1 eV of VASP's. Its effect on the slabs is untested.", "warnings": ["Nothing tests how far the two crystals would react in time, or whether this interface could be grown. Other faces, endings or oxygen contents can give very different values."], "substrate": {"formula": "BN", "space_group": "F-43m", "lattice_lengths_A": [3.611, 3.611, 3.611], "face": "(110)", "cells_in_the_ending": 1, "outer_planes_before_relaxing": "BN, BN at 1.3 Å, BN at 2.6 Å", "on_the_relaxed_bare_face": "each element's outermost atom lies at a depth of 0.0 Å for N and 0.2 Å for B", "hse06_gap_eV": 5.79, "r2scan_rvv10_gap_without_spin_orbit_coupling_eV": 4.96, "spin_orbit_coupling_included": false, "bare_ionisation_energy_eV": 7.97, "bare_electron_affinity_eV": 2.18}, "film": {"formula": "Co", "space_group": "Fm-3m", "lattice_lengths_A": [3.502, 3.502, 3.502], "face": "(110)", "cells_in_the_ending": 1, "outer_planes_before_relaxing": "Co, Co at 1.2 Å, Co at 2.5 Å", "note": "The lattice lengths are the unstrained crystal's, and the bare levels the strained film's.", "bare_work_function_eV": 4.5}, "fit": "1 cell of Co(110) on 1 of BN(110), with [1-10] along [1-10], in 9.2 Å² and 32 atoms; the film is strained by +3.1% and +3.1% in the plane and −3.4% along its normal", "values": {"electron_barrier_eV": 3.33, "hole_barrier_eV": 2.46, "work_of_separation_J_per_m2": 2.27, "shortest_distance_across_A": 2.03, "interface_dipole_eV": -1.02}, "standard_errors": {}, "definitions": {"electron_barrier_eV": "The substrate's conduction edge less the Fermi level.", "hole_barrier_eV": "The Fermi level less the substrate's valence edge.", "work_of_separation_J_per_m2": "The energy to part the interface into two relaxed slabs, with the film still strained.", "shortest_distance_across_A": "The shortest distance between an atom of the substrate and one of the film.", "interface_dipole_eV": "How far joining raises the film's levels against the substrate's, from where a common vacuum level puts them."}, "search": ["the learned potential PET-MAD, with D3's dispersion, relaxed 32 placings, and has a work of separation of 2.85 J/m² for this one", "BN ends, before relaxing and in one cell of its face, in BN, BN at 1.3 Å, BN at 2.6 Å", "the potential has no spin, and was given Ni in place of Co", "in the search, ferromagnetic Co kept its bulk's structure throughout"], "other_endings": [], "bonding": "shortest distance across 2.03 Å (Co–N, the film's atom first); contacts within 1.17 times their covalent radii and 0.7 Å of both atoms' shortest: Co–N 10.8 per nm² at 2.03 Å", "structure": {"cell_A": [[2.553, 0.0, 0.0], [0.0, 3.611, 0.0], [0.0, 0.0, 38.4]], "symbols": "B N B N B N B N B N B N B N B N B N B N B N Co Co Co Co Co Co Co Co Co Co", "substrate_atoms": 22, "positions_from_the_learned_potential_A": [[2.55, 3.42, 6.95], [1.28, 2.76, 6.73], [1.28, 1.8, 7.95], [2.55, 0.92, 7.97], [0.0, 3.61, 9.29], [1.28, 2.71, 9.28], [1.28, 1.81, 10.55], [0.0, 0.9, 10.55], [0.0, 3.61, 11.82], [1.28, 2.71, 11.82], [1.28, 1.81, 13.1], [0.0, 0.9, 13.1], [0.0, 0.0, 14.38], [1.28, 2.71, 14.38], [1.28, 1.81, 15.65], [0.0, 0.9, 15.65], [0.0, 3.61, 16.91], [1.28, 2.71, 16.92], [1.28, 1.8, 18.19], [2.55, 0.92, 18.2], [0.0, 3.55, 19.42], [1.28, 2.73, 19.45], [2.55, 3.26, 31.67], [1.27, 1.45, 30.47], [2.55, 3.26, 29.28], [1.27, 1.45, 28.08], [2.55, 3.26, 26.89], [1.27, 1.45, 25.69], [2.55, 3.26, 24.49], [1.27, 1.45, 23.3], [2.55, 3.26, 22.1], [1.27, 1.45, 20.91]], "relaxed_positions_A": [[2.55, 3.42, 6.95], [1.28, 2.76, 6.73], [1.28, 1.8, 7.95], [2.55, 0.92, 7.97], [0.0, 3.61, 9.29], [1.28, 2.71, 9.28], [1.28, 1.81, 10.55], [0.0, 0.9, 10.55], [0.0, 3.61, 11.82], [1.28, 2.71, 11.82], [1.28, 1.81, 13.1], [0.0, 0.9, 13.1], [0.0, 0.0, 14.38], [1.28, 2.71, 14.38], [1.28, 1.81, 15.65], [0.0, 0.9, 15.65], [-0.0, 3.6, 16.92], [1.28, 2.7, 16.92], [1.28, 1.79, 18.2], [2.55, 0.9, 18.2], [-0.0, 3.53, 19.41], [1.28, 2.72, 19.45], [2.55, 3.27, 31.8], [1.27, 1.47, 30.61], [2.55, 3.27, 29.41], [1.27, 1.47, 28.22], [2.55, 3.27, 27.02], [1.27, 1.47, 25.78], [2.55, 3.29, 24.56], [1.27, 1.49, 23.36], [2.55, 3.31, 22.15], [1.28, 1.43, 21.02]], "largest_force_eV_per_A": 0.038}, "run_times": ["structure search with the learned potential PET-MAD and D3 (32 atoms): 119 s on 16 vCPUs (AMD EPYC).", "r²SCAN+rVV10 potentials and edges of a bulk crystal in our DFT code (2 atoms): 5 s on 16 vCPUs (AMD EPYC).", "HSE06 band edges of a bulk crystal in our DFT code (2 atoms): 6 s on 16 vCPUs (AMD EPYC).", "r²SCAN+rVV10 relaxation of a slab in our DFT code, 3 runs (10 to 32 atoms): 60 to 268 s each on 16 vCPUs (Intel Xeon).", "r²SCAN+rVV10 single point of a slab in our DFT code, 3 runs (10 to 32 atoms): 14 to 339 s each on 16 vCPUs (Intel Xeon)."]}